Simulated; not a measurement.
{"series": "Adsorption of water and the alcohols, ROH, on α-cristobalite SiO₂(101) with 4.9 NH₂ per nm²", "what_changes": "the group R", "about": "These values are gathered from the members' own records, and the series may have further members that aren't given here. A pair of members is compared in the methods that have both. The methods disagree on it if two put it in opposite orders, each by more than any stated margin, and it's otherwise too close to tell if one is within that margin. Signs are counted likewise. A percentage is null where the mean size is within the margin. Agreement between methods doesn't show that they're right.", "quantities": [{"quantity": "adsorption energy, in eV", "methods_and_checks": ["Plane-wave PAW DFT, with one adsorbate in a periodic slab's cell. A learned potential proposed the poses, r²SCAN+rVV10 relaxed the best, and the other functionals took its lowest structure, which they relaxed again on metals and left as it was elsewhere, so another form may be lower in them. Each value is for the lowest structure found in which the adsorbate stays whole, counted from the clean slab and the free adsorbate, and is negative for binding. A member that reacted in every start, or in effect in its lowest structure, is missing. Reactions weren't searched for and no barrier was calculated, so a member with no remark on a lower product may be only metastable too. Members can also differ in their cell, as each one's coverage shows, and unlike surfaces in their slab's thickness and in how fully they're ended."], "members": [{"member": "H2O", "note": "0.6 per nm²; hydrogen-bonded; counted from a metastable form of the clean slab; its class is unchecked against measurements", "r²SCAN+rVV10": -0.57, "rev-vdW-DF2": -0.5, "RPBE-D3": -0.51, "HSE06-D3": -0.53, "ωB97M-V": -0.53}, {"member": "MeOH", "note": "0.6 per nm²; hydrogen-bonded; counted from a metastable form of the clean slab; its class is unchecked against measurements", "r²SCAN+rVV10": -0.61, "rev-vdW-DF2": -0.55, "RPBE-D3": -0.55, "HSE06-D3": -0.59, "ωB97M-V": -0.57}, {"member": "EtOH", "note": "0.6 per nm²; hydrogen-bonded; counted from a metastable form of the clean slab; its class is unchecked against measurements", "r²SCAN+rVV10": -0.67, "rev-vdW-DF2": -0.61, "RPBE-D3": -0.63, "HSE06-D3": -0.67, "ωB97M-V": -0.65}], "agreement": {"margin": 0.05, "all methods": {"on_each_member's_sign": {"agree": 3, "disagree": 0}, "on_each_pair's_order": {"agree": 2, "disagree": 0, "too_close_to_tell": 1}}, "rev-vdW-DF2 against r²SCAN+rVV10": {"on_each_member's_sign": {"agree": 3, "disagree": 0}, "on_each_pair's_order": {"agree": 2, "disagree": 0, "too_close_to_tell": 1}, "mean_difference": 0.0633, "mean_absolute_difference_as_percent_of_the_mean_size": 10.3, "mean_absolute_difference_in_changes_between_members_as_percent_of_their_mean_size": 10.0}, "RPBE-D3 against r²SCAN+rVV10": {"on_each_member's_sign": {"agree": 3, "disagree": 0}, "on_each_pair's_order": {"agree": 2, "disagree": 0, "too_close_to_tell": 1}, "mean_difference": 0.0533, "mean_absolute_difference_as_percent_of_the_mean_size": 8.6, "mean_absolute_difference_in_changes_between_members_as_percent_of_their_mean_size": 20.0}, "HSE06-D3 against r²SCAN+rVV10": {"on_each_member's_sign": {"agree": 3, "disagree": 0}, "on_each_pair's_order": {"agree": 2, "disagree": 0, "too_close_to_tell": 1}, "mean_difference": 0.02, "mean_absolute_difference_as_percent_of_the_mean_size": 3.2, "mean_absolute_difference_in_changes_between_members_as_percent_of_their_mean_size": 40.0}, "ωB97M-V against r²SCAN+rVV10": {"on_each_member's_sign": {"agree": 3, "disagree": 0}, "on_each_pair's_order": {"agree": 2, "disagree": 0, "too_close_to_tell": 1}, "mean_difference": 0.0333, "mean_absolute_difference_as_percent_of_the_mean_size": 5.4, "mean_absolute_difference_in_changes_between_members_as_percent_of_their_mean_size": 20.0}}}]}